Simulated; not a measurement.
{"material": "Pm-3m CoGa(110) on P-1 Fe₃Al₂Si₃(001)", "family": "metals on semiconductors and insulators", "design": {"substrate": "Fe3Al2Si3", "film": "CoGa", "fit": 1}, "method": "One abrupt interface between two stoichiometric slabs in vacuum, at 0 K, with the film strained to the substrate. Indices are on the axes of each space group's standard setting. Each crystal was relaxed beforehand in r²SCAN+rVV10 in VASP. The learned potential PET-MAD ranked its faces and endings, and with D3 chose the arrangement, and but for magnetic metals and some other magnets set the film's thinning and inner displacements and each slab's far face, which DFT holds as they are. r²SCAN+rVV10 in our DFT code (PAW, 480 eV, dipole correction) relaxed up to 6 Å on each side of the interface, and the same atoms of each slab alone, for up to three pairs of endings. The values are those of the pair with the highest work of separation less the cost of its two cuts, which is the potential's less what the bare slabs gain in DFT. Band edges are those of the unstrained bulk crystals in HSE06, plus any spin–orbit shift from r²SCAN in VASP, lined up by the atoms' potentials in each slab's middle, and followed to the interface along any field there.", "check_against_measurements": {"summary": "The barriers were compared with published measurements on 249 pairs, whatever face was measured and with a pair's two barriers related by its measured gap, and were 0.45 eV off for electrons and 0.53 for holes (root mean square), with the largest misses on wide gaps. Their differences between two substrates under one metal beat predicting none, though for electrons only narrowly without the gaps of over 5 eV, but those between two metals on one substrate didn't: they were 0.44 eV off against 0.38, though 70% of those measured at 0.2 eV or more had the right sign. The works were compared with those of 62 pairs, mostly from liquid drops on ceramics or glass and then raised by 28% (the median by which the solid metals' calculated surface energies exceed their liquids' measured surface tensions), and were 0.76 J/m² too high on average, most of all on nitrides, SiC and diamond, and their differences were worse than predicting none (1.04 against 0.54 J/m²). The dipole is unchecked. Where two metals' barriers were calculated to differ by 0.65 eV or more, the measured difference was typically a third of that, so a ranking of metals is the calculation's, and may not hold in real contacts. The 25 electron barriers that were calculated at 0.6 eV or less, with 1.5 eV or more for holes, were 0.5 eV too low on average. About a fifth of the library was added after this comparison: most of its magnets, ordered alloys and semimetals, every crystal of over 24 atoms, and those with Pr, Nd or a noble gas. Eleven electron barriers with those metals, seven of them Cr's, were then 0.77 eV off, or 0.43 without Cr on BN, which was 2.2 eV too low. Three more were stopped unfinished.", "properties": {"electron barrier": {"bar": "missed, with an error in a change of substrate of 0.63 eV, against a bar of 0.40 and 1.31 for predicting no change", "least_change_taken_as_resolved": "0.65 eV"}, "hole barrier": {"bar": "missed, with an error in a change of substrate of 0.80 eV, against a bar of 0.40 and 1.71 for predicting no change", "least_change_taken_as_resolved": "0.8 eV"}}, "failed": {"a barrier's change between two metals on one substrate": "an error of 0.44 eV, against a bar of 0.40 and 0.38 for predicting no change", "work of separation": "an error in a change of 1.04 J/m², against a bar of 0.45 and 0.54 for predicting no change"}}, "known_limit": "Against measurements of liquid metals on crystals with a gap, this method's works of separation did worse than predicting no change. They are those of ideal, clean faces, and can be many times the measured ones, above all on diamond, SiC and nitrides.", "warnings": ["CoGa is taken to have no magnetic order, and so has no spin here, whether or not r²SCAN would give it a moment.", "Nothing tests how far the two crystals would react in time, or whether this interface could be grown. Other faces, endings or oxygen contents can give very different values."], "caution": "Some of these results are doubtful; see the notes after them.", "substrate": {"formula": "Fe3Al2Si3", "space_group": "P-1", "lattice_lengths_A": [4.556, 6.258, 7.379], "face": "(001)", "cells_in_the_ending": 1, "outer_planes_before_relaxing": "Al, Fe at 0.7 Å, Si at 1.1 Å, FeAl at 2.1 Å", "on_the_relaxed_bare_face": "each element's outermost atom lies at a depth of 0.0 Å for Al, 0.5 Å for Fe and 0.9 Å for Si", "hse06_gap_eV": 1.0, "r2scan_rvv10_gap_without_spin_orbit_coupling_eV": 0.41, "spin_orbit_coupling_included": false, "bare_ionisation_energy_eV": 4.72, "bare_electron_affinity_eV": 3.72}, "film": {"formula": "CoGa", "space_group": "Pm-3m", "lattice_lengths_A": [2.836, 2.836, 2.836], "face": "(110)", "cells_in_the_ending": 1, "outer_planes_before_relaxing": "CoGa, CoGa at 2.0 Å", "on_the_relaxed_bare_face": "each element's outermost atom lies at a depth of 0.0 Å for Ga and 0.3 Å for Co", "note": "The lattice lengths are the unstrained crystal's, and the bare levels the strained film's.", "bare_work_function_eV": 4.98}, "fit": "5 cells of CoGa(110) on 2 of Fe₃Al₂Si₃(001), with [1-1-2] along [110], in 56.0 Å² and 188 atoms; the film is strained by +1.8% and −3.2% in the plane and +0.8% along its normal", "values": {"electron_barrier_eV": 0.76, "hole_barrier_eV": 0.25, "work_of_separation_J_per_m2": 3.3, "shortest_distance_across_A": 2.25, "interface_dipole_eV": 0.5}, "standard_errors": {"electron_barrier_eV": 0.2, "hole_barrier_eV": 0.2, "interface_dipole_eV": 0.2}, "definitions": {"electron_barrier_eV": "The substrate's conduction edge less the Fermi level.", "hole_barrier_eV": "The Fermi level less the substrate's valence edge.", "work_of_separation_J_per_m2": "The energy to part the interface into two relaxed slabs, with the film still strained.", "shortest_distance_across_A": "The shortest distance between an atom of the substrate and one of the film.", "interface_dipole_eV": "How far joining raises the film's levels against the substrate's, from where a common vacuum level puts them.", "standard_errors": "Rough allowances for tied endings, a field in a slab, charge in r²SCAN's bands or a semimetal's gap on the k-mesh. They aren't statistical, and leave out the method's own error."}, "search": ["the learned potential PET-MAD, with D3's dispersion, relaxed 32 placings, and has a work of separation of 3.60 J/m² for this one", "Fe₃Al₂Si₃ ends, before relaxing and in one cell of its face, in Al, Fe at 0.7 Å, Si at 1.1 Å, FeAl at 2.1 Å", "CoGa ends, before relaxing and in one cell of its face, in CoGa, CoGa at 2.0 Å"], "other_endings": [], "bonding": "shortest distance across 2.25 Å (Co–Al, the film's atom first); contacts within 1.17 times their covalent radii and 0.7 Å of both atoms' shortest: Co–Al 8.9 per nm² at 2.25–2.53 Å, Co–Si 5.4 per nm² at 2.25–2.67 Å, Ga–Fe 8.9 per nm² at 2.42–2.96 Å, Co–Fe 8.9 per nm² at 2.48–2.85 Å, Ga–Al 3.6 per nm² at 2.57–2.68 Å, Ga–Si 3.6 per nm² at 2.64–2.71 Å", "structure": {"cell_A": [[3.4, 6.15, 0.0], [-5.711, 6.15, 0.0], [0.0, 0.0, 51.84]], "symbols": "Al Fe Si Fe Al Si Fe Si Si Fe Si Al Fe Si Fe Al Al Fe Si Fe Al Si Fe Si Si Fe Si Al Fe Si Fe Al Al Fe Si Fe Al Si Fe Si Si Fe Si Al Fe Si Fe Al Al Fe Si Fe Al Si Fe Si Si Fe Si Al Fe Si Fe Al Al Fe Si Fe Al Si Fe Si Si Fe Si Al Fe Si Fe Al Al Fe Si Fe Al Si Fe Si Si Fe Si Al Fe Si Fe Al Al Fe Si Fe Al Si Fe Si Si Fe Si Al Fe Si Fe Al Al Fe Si Fe Al Si Fe Si Si Fe Si Al Fe Si Fe Al Co Ga Co Ga Co Ga Co Ga Co Ga Co Ga Co Ga Co Ga Co Ga Co Ga Co Ga Co Ga Co Ga Co Ga Co Ga Co Ga Co Ga Co Ga Co Ga Co Ga Co Ga Co Ga Co Ga Co Ga Co Ga Co Ga Co Ga Co Ga Co Ga Co Ga", "substrate_atoms": 128, "positions_from_the_learned_potential_A": [[0.6, 2.81, 6.52], [-2.84, 8.93, 7.0], [-0.65, 4.8, 7.33], [1.71, 4.82, 8.07], [-1.92, 7.15, 8.21], [-4.09, 8.78, 8.87], [-0.67, 3.54, 9.36], [0.48, 5.76, 9.61], [2.76, 5.31, 10.11], [0.54, 1.34, 10.47], [-2.86, 8.38, 10.95], [0.5, 3.81, 11.42], [-3.0, 6.22, 11.7], [-5.22, 6.43, 12.51], [-4.01, 8.36, 12.89], [-3.14, 10.56, 12.95], [-1.73, 8.6, 13.62], [0.3, 4.66, 13.67], [-3.05, 6.59, 14.05], [-5.27, 6.79, 14.86], [1.51, 3.07, 15.13], [-0.83, 4.64, 15.65], [1.46, 5.51, 16.1], [-1.93, 7.67, 16.46], [-4.21, 7.28, 16.9], [-3.05, 9.43, 17.26], [0.4, 4.16, 17.71], [2.62, 5.73, 18.23], [0.28, 2.01, 18.5], [-3.09, 8.36, 19.31], [-0.73, 4.14, 19.69], [-4.41, 6.34, 19.74], [1.55, 4.38, 20.41], [-2.13, 6.59, 20.47], [0.23, 2.37, 20.85], [-3.14, 8.72, 21.66], [-0.92, 5.0, 21.93], [-3.26, 6.57, 22.44], [0.19, 1.29, 22.89], [1.35, 3.45, 23.26], [-2.08, 9.21, 23.7], [0.23, 5.21, 24.06], [2.53, 6.09, 24.51], [-4.37, 7.66, 25.03], [-3.3, 10.09, 25.3], [0.19, 4.14, 26.11], [1.4, 6.07, 26.49], [-2.29, 8.27, 26.54], [-5.43, 6.31, 27.21], [1.15, 2.37, 27.26], [2.36, 4.3, 27.64], [0.15, 4.51, 28.47], [-3.37, 6.9, 28.73], [0.04, 2.34, 29.25], [-3.4, 9.39, 29.7], [-2.18, 11.61, 30.05], [1.23, 5.03, 30.5], [-2.19, 7.17, 30.82], [-4.4, 8.03, 31.37], [-2.06, 9.72, 31.79], [-0.04, 5.87, 32.13], [2.48, 5.93, 32.83], [-0.1, 1.95, 33.18], [1.17, 3.84, 33.07], [-0.55, 8.96, 6.52], [-1.68, 2.78, 7.0], [-1.81, 10.94, 7.33], [-2.84, 4.82, 8.07], [-0.76, 1.0, 8.21], [0.47, 8.78, 8.87], [-1.83, 9.69, 9.36], [-4.08, 5.76, 9.61], [-1.8, 5.31, 10.11], [-0.62, 7.49, 10.47], [-1.7, 2.23, 10.95], [-0.65, 9.96, 11.42], [1.55, 6.22, 11.7], [-0.66, 6.43, 12.51], [0.55, 8.36, 12.89], [-1.98, 4.41, 12.95], [-0.57, 2.45, 13.62], [-4.26, 4.66, 13.67], [1.51, 6.59, 14.05], [-0.71, 6.79, 14.86], [0.36, 9.22, 15.13], [-1.99, 10.79, 15.65], [-3.09, 5.51, 16.1], [-0.78, 1.52, 16.46], [0.35, 7.28, 16.9], [-1.89, 3.28, 17.26], [-0.75, 10.31, 17.71], [-1.94, 5.73, 18.23], [-0.87, 8.16, 18.5], [-1.94, 2.21, 19.31], [-1.88, 10.29, 19.69], [0.14, 6.34, 19.74], [-3.0, 4.38, 20.41], [2.42, 6.59, 20.47], [-0.92, 8.52, 20.85], [-1.99, 2.57, 21.66], [-2.07, 11.15, 21.93], [1.3, 6.57, 22.44], [-0.97, 7.44, 22.89], [0.19, 9.6, 23.26], [-0.93, 3.06, 23.7], [-4.32, 5.21, 24.06], [-2.03, 6.09, 24.51], [0.19, 7.66, 25.03], [-2.15, 3.94, 25.3], [-0.97, 10.29, 26.11], [-3.16, 6.07, 26.49], [-1.13, 2.12, 26.54], [-0.88, 6.31, 27.21], [-0.01, 8.52, 27.26], [-2.2, 4.3, 27.64], [-1.01, 10.66, 28.47], [1.22, 6.94, 28.71], [-1.21, 8.49, 29.16], [-2.25, 3.23, 29.66], [-1.05, 5.45, 30.02], [-3.31, 4.97, 30.57], [2.37, 7.16, 30.84], [-0.0, 8.04, 31.16], [-1.1, 3.52, 31.76], [-4.48, 5.9, 32.17], [-2.21, 6.05, 33.02], [-1.21, 8.07, 33.09], [1.01, 7.78, 33.35], [2.69, 6.0, 45.02], [-3.47, 9.69, 45.32], [-2.21, 10.31, 43.1], [1.44, 5.39, 43.12], [2.69, 6.0, 41.1], [-3.47, 9.69, 41.13], [-2.21, 10.31, 39.09], [1.44, 5.39, 39.11], [2.72, 6.03, 37.18], [-3.42, 9.71, 37.06], [-2.4, 10.36, 34.06], [1.48, 5.39, 35.21], [-2.31, 3.54, 45.02], [0.64, 7.23, 45.32], [-1.51, 1.7, 43.1], [-0.16, 9.08, 43.12], [-2.31, 3.54, 41.1], [0.64, 7.23, 41.13], [-1.52, 1.7, 39.15], [-0.16, 9.08, 39.09], [-2.35, 3.55, 37.06], [0.6, 7.21, 37.12], [-1.4, 1.7, 35.37], [-0.29, 9.2, 35.02], [-3.92, 7.23, 45.02], [-4.36, 4.77, 45.32], [-3.11, 5.39, 43.1], [-5.17, 6.62, 43.12], [-3.91, 7.23, 41.1], [-4.36, 4.77, 41.13], [-3.12, 5.38, 39.09], [-5.15, 6.63, 39.11], [-3.9, 7.22, 37.05], [-4.4, 4.77, 36.99], [-3.06, 5.39, 35.0], [-5.11, 6.57, 34.92], [0.19, 4.77, 45.02], [-0.26, 2.31, 45.32], [0.99, 2.93, 43.1], [-1.06, 4.16, 43.12], [0.19, 4.77, 41.1], [-0.26, 2.31, 41.13], [1.01, 2.94, 39.15], [-1.08, 4.16, 39.1], [0.19, 4.76, 37.13], [-0.23, 2.35, 37.23], [0.92, 2.91, 35.24], [-1.09, 4.07, 34.74], [-1.41, 8.46, 45.02], [-1.86, 6.0, 45.32], [-0.61, 6.62, 43.1], [-2.66, 7.85, 43.12], [-1.41, 8.46, 41.1], [-1.86, 6.0, 41.13], [-0.62, 6.6, 39.12], [-2.67, 7.83, 39.09], [-1.42, 8.42, 37.12], [-1.86, 5.98, 37.03], [-0.61, 6.55, 35.0], [-2.73, 7.95, 34.94]], "relaxed_positions_A": [[0.6, 2.81, 6.52], [-2.84, 8.93, 7.0], [-0.65, 4.8, 7.33], [1.71, 4.82, 8.07], [-1.92, 7.15, 8.21], [-4.09, 8.78, 8.87], [-0.67, 3.54, 9.36], [0.48, 5.76, 9.61], [2.76, 5.31, 10.11], [0.54, 1.34, 10.47], [-2.86, 8.38, 10.95], [0.5, 3.81, 11.42], [-3.0, 6.22, 11.7], [-5.22, 6.43, 12.51], [-4.01, 8.36, 12.89], [-3.14, 10.56, 12.95], [-1.73, 8.6, 13.62], [0.3, 4.66, 13.67], [-3.05, 6.59, 14.05], [-5.27, 6.79, 14.86], [1.51, 3.07, 15.13], [-0.83, 4.64, 15.65], [1.46, 5.51, 16.1], [-1.93, 7.67, 16.46], [-4.21, 7.28, 16.9], [-3.05, 9.43, 17.26], [0.4, 4.16, 17.71], [2.62, 5.73, 18.23], [0.28, 2.01, 18.5], [-3.09, 8.36, 19.31], [-0.73, 4.14, 19.69], [-4.41, 6.34, 19.74], [1.55, 4.38, 20.41], [-2.13, 6.59, 20.47], [0.23, 2.37, 20.85], [-3.14, 8.72, 21.66], [-0.92, 5.0, 21.93], [-3.26, 6.57, 22.44], [0.19, 1.29, 22.89], [1.35, 3.45, 23.26], [-2.08, 9.21, 23.7], [0.23, 5.21, 24.06], [2.53, 6.09, 24.51], [-4.37, 7.66, 25.03], [-3.3, 10.09, 25.3], [0.19, 4.14, 26.11], [1.4, 6.07, 26.49], [-2.29, 8.27, 26.54], [-5.43, 6.31, 27.21], [1.15, 2.37, 27.26], [2.36, 4.3, 27.64], [0.15, 4.5, 28.46], [-3.36, 6.9, 28.74], [0.04, 2.35, 29.26], [-3.4, 9.37, 29.69], [-2.2, 11.57, 30.07], [1.21, 5.01, 30.49], [-2.18, 7.14, 30.85], [-4.42, 8.0, 31.36], [-2.08, 9.66, 31.77], [-0.05, 5.81, 32.14], [2.47, 5.89, 32.83], [-0.12, 1.9, 33.21], [1.15, 3.81, 33.09], [-0.55, 8.96, 6.52], [-1.68, 2.78, 7.0], [-1.81, 10.94, 7.33], [-2.84, 4.82, 8.07], [-0.76, 1.0, 8.21], [0.47, 8.78, 8.87], [-1.83, 9.69, 9.36], [-4.08, 5.76, 9.61], [-1.8, 5.31, 10.11], [-0.62, 7.49, 10.47], [-1.7, 2.23, 10.95], [-0.65, 9.96, 11.42], [1.55, 6.22, 11.7], [-0.66, 6.43, 12.51], [0.55, 8.36, 12.89], [-1.98, 4.41, 12.95], [-0.57, 2.45, 13.62], [-4.26, 4.66, 13.67], [1.51, 6.59, 14.05], [-0.71, 6.79, 14.86], [0.36, 9.22, 15.13], [-1.99, 10.79, 15.65], [-3.09, 5.51, 16.1], [-0.78, 1.52, 16.46], [0.35, 7.28, 16.9], [-1.89, 3.28, 17.26], [-0.75, 10.31, 17.71], [-1.94, 5.73, 18.23], [-0.87, 8.16, 18.5], [-1.94, 2.21, 19.31], [-1.88, 10.29, 19.69], [0.14, 6.34, 19.74], [-3.0, 4.38, 20.41], [2.42, 6.59, 20.47], [-0.92, 8.52, 20.85], [-1.99, 2.57, 21.66], [-2.07, 11.15, 21.93], [1.3, 6.57, 22.44], [-0.97, 7.44, 22.89], [0.19, 9.6, 23.26], [-0.93, 3.06, 23.7], [-4.32, 5.21, 24.06], [-2.03, 6.09, 24.51], [0.19, 7.66, 25.03], [-2.15, 3.94, 25.3], [-0.97, 10.29, 26.11], [-3.16, 6.07, 26.49], [-1.13, 2.12, 26.54], [-0.88, 6.31, 27.21], [-0.01, 8.52, 27.26], [-2.2, 4.3, 27.64], [-1.01, 10.66, 28.47], [1.22, 6.94, 28.72], [-1.18, 8.48, 29.17], [-2.24, 3.22, 29.65], [-1.08, 5.39, 30.03], [-3.32, 4.97, 30.57], [2.35, 7.14, 30.86], [0.01, 8.0, 31.18], [-1.15, 3.48, 31.79], [-4.49, 5.89, 32.17], [-2.22, 6.0, 33.03], [-1.21, 8.03, 33.11], [0.99, 7.72, 33.39], [2.71, 6.0, 45.09], [-3.45, 9.69, 45.39], [-2.2, 10.31, 43.16], [1.46, 5.39, 43.19], [2.71, 6.01, 41.17], [-3.45, 9.7, 41.19], [-2.2, 10.31, 39.14], [1.46, 5.39, 39.16], [2.73, 6.04, 37.23], [-3.4, 9.71, 37.09], [-2.42, 10.3, 34.0], [1.53, 5.36, 35.24], [-2.29, 3.54, 45.09], [0.66, 7.23, 45.39], [-1.49, 1.7, 43.16], [-0.14, 9.08, 43.19], [-2.29, 3.55, 41.17], [0.66, 7.24, 41.19], [-1.5, 1.71, 39.2], [-0.15, 9.09, 39.15], [-2.33, 3.56, 37.12], [0.62, 7.22, 37.16], [-1.39, 1.73, 35.39], [-0.29, 9.23, 35.04], [-3.9, 7.23, 45.09], [-4.35, 4.77, 45.39], [-3.1, 5.39, 43.16], [-5.15, 6.62, 43.19], [-3.9, 7.24, 41.17], [-4.35, 4.78, 41.19], [-3.1, 5.39, 39.14], [-5.13, 6.63, 39.17], [-3.89, 7.22, 37.1], [-4.39, 4.77, 37.04], [-3.05, 5.43, 35.05], [-5.12, 6.53, 34.99], [0.21, 4.77, 45.09], [-0.24, 2.32, 45.39], [1.01, 2.93, 43.16], [-1.04, 4.16, 43.19], [0.21, 4.78, 41.17], [-0.24, 2.32, 41.19], [1.03, 2.94, 39.2], [-1.06, 4.16, 39.15], [0.21, 4.77, 37.17], [-0.22, 2.35, 37.27], [0.92, 2.87, 35.25], [-1.07, 4.11, 34.9], [-1.4, 8.46, 45.09], [-1.84, 6.0, 45.39], [-0.59, 6.62, 43.16], [-2.65, 7.85, 43.19], [-1.4, 8.47, 41.17], [-1.84, 6.01, 41.19], [-0.6, 6.6, 39.17], [-2.65, 7.84, 39.14], [-1.39, 8.43, 37.17], [-1.84, 5.99, 37.07], [-0.56, 6.57, 35.03], [-2.7, 7.95, 35.01]], "largest_force_eV_per_A": 0.028}, "notes_on_the_results": {"warnings": ["Alone, the slab of Fe₃Al₂Si₃ has states deep in its gap, as a face that isn't fully reconstructed does. Its bare levels, the dipole and the work may therefore be far from a real surface's, and so may the line-up where the crystals hardly bond.", "The Fermi level has reached r²SCAN's own valence band, whose carriers hold it back, so the barriers are less sure. The edges are read just behind the relaxed atoms.", "The joined cell has rearranged, moving an atom of Al in Fe₃Al₂Si₃ by 2.3 Å, and another search could end elsewhere."]}, "run_times": ["structure search with the learned potential PET-MAD and D3 (188 atoms): 459 s on 16 vCPUs (AMD EPYC).", "r²SCAN+rVV10 potentials and edges of a bulk crystal in our DFT code (16 atoms): 7 s on 16 vCPUs (AMD EPYC).", "HSE06 band edges of a bulk crystal in our DFT code (16 atoms): 9 s on 16 vCPUs (AMD EPYC).", "r²SCAN+rVV10 relaxation of a slab in our DFT code, 3 runs (60 to 188 atoms): 156 to 864 s each on 16 vCPUs (AMD EPYC, Intel Xeon).", "r²SCAN+rVV10 single point of a slab in our DFT code (188 atoms): 461 s on 60 vCPUs (Intel Xeon).", "r²SCAN+rVV10 single point of a slab in our DFT code, 2 runs (60 to 128 atoms): 108 to 254 s each on 16 vCPUs (AMD EPYC, Intel Xeon)."]}